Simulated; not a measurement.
{"material": "amorphous Sb₁₃As₁₁Se₅₇.₈Te₁₈.₂", "family": "chalcogenide glasses", "design": {"Ge": 0, "As": 11, "Sb": 13, "Si": 0, "Ga": 0, "chalcogens": {"Se": 76, "Te": 24}}, "nominal_atomic_percent": {"Sb": 13, "As": 11, "Se": 57.76, "Te": 18.24}, "method": "One small cell of this glass. Two learned potentials were used, both NEPs fitted to r²SCAN-D3. The second is the first, fitted further with 1,739 structures of Sb with S, Se or Te. The second quenched this cell from the melt, at the density of its own larger glasses. The first's quench, which is also among the runs, only gave the glass's own record its density. r²SCAN-D3 in the DFT code relaxed the atoms without spin, with the volume held, and HSE06 was run on the result. A gap lies between a cell's highest filled and lowest empty levels at Γ. The gap without tail states leaves about four orbitals per hundred atoms out of each band. The formation energy is from the elements' crystals, with no correction. The quench is many orders of magnitude faster than any real melt's, and the glass has no hydrogen or pores, so a deposited film may be denser or lighter. This composition may crystallise or unmix when it is really melted. The potentials' structures are approximate, which can leave the gaps a little too narrow, and the second's haven't been compared with measurements. No glass with Sb and without Ge was compared with measurements.", "check_against_measurements": "None of these values has been checked against measurements.", "atoms_in_the_cell": {"As": 9, "Sb": 11, "Se": 48, "Te": 15}, "shows_crystalline_order": false, "formation_energy_ev_per_atom": -0.029, "r2scan_gap_ev": null, "r2scan_gap_without_tail_states_ev": 1.374, "hse06_gap_ev": null, "hse06_gap_without_tail_states_ev": 1.825, "relaxation": {"converged": true, "largest_force_left_ev_per_angstrom": 0.033}, "structure_from_the_learned_potential": {"cubic_cell_side_angstrom": 13.768, "positions_angstrom": {"As": [[4.415, 7.537, 5.466], [7.469, 2.924, 13.763], [12.558, 3.101, 11.565], [5.044, 6.846, 11.317], [3.502, 1.357, 6.709], [2.132, 8.296, 2.38], [4.172, 9.663, 13.679], [10.248, 7.345, 7.022], [3.143, 7.818, 7.691]], "Sb": [[9.642, 12.924, 2.7], [4.839, 2.698, 2.299], [8.956, 7.584, 2.622], [10.928, 11.747, 12.134], [6.24, 13.16, 4.887], [11.08, 6.197, 12.68], [7.516, 5.077, 5.02], [0.964, 0.581, 9.638], [3.489, 13.349, 12.488], [7.827, 9.81, 12.479], [2.089, 10.478, 10.211]], "Se": [[7.426, 2.358, 2.339], [8.18, 7.506, 5.775], [13.113, 5.271, 10.504], [1.699, 5.55, 10.766], [10.036, 7.534, 10.653], [9.142, 10.87, 4.249], [5.106, 3.141, 13.496], [3.718, 12.498, 10.004], [1.809, 3.965, 0.148], [7.215, 5.762, 11.136], [10.325, 4.829, 7.434], [3.85, 12.069, 5.211], [7.487, 9.832, 2.94], [6.979, 4.932, 8.94], [12.354, 1.71, 9.646], [1.842, 6.133, 13.041], [12.239, 12.924, 2.912], [4.504, 0.102, 1.993], [5.561, 1.835, 5.572], [6.948, 12.291, 7.298], [8.837, 6.75, 0.124], [1.391, 1.139, 12.112], [12.731, 8.294, 13.287], [2.368, 10.056, 7.608], [2.108, 11.352, 13.4], [2.113, 3.018, 5.584], [6.995, 8.817, 8.561], [5.465, 9.101, 10.35], [1.042, 4.325, 2.336], [2.77, 6.557, 3.966], [5.952, 10.156, 6.955], [5.505, 7.425, 13.589], [5.986, 11.305, 13.562], [11.638, 7.66, 5.124], [9.245, 0.947, 4.695], [9.828, 10.514, 0.369], [10.477, 0.431, 13.138], [13.732, 11.951, 9.994], [0.344, 12.373, 6.43], [4.193, 9.538, 2.335], [1.022, 9.832, 3.904], [12.563, 7.632, 1.744], [12.766, 0.501, 6.368], [3.943, 2.536, 8.816], [8.72, 11.597, 10.742], [10.289, 3.839, 11.617], [6.777, 6.144, 2.788], [5.176, 5.384, 6.193]], "Te": [[0.767, 6.908, 7.016], [8.087, 2.637, 8.95], [1.657, 4.384, 7.7], [11.075, 2.895, 1.647], [13.526, 2.057, 2.575], [10.644, 10.525, 8.095], [12.554, 10.169, 6.129], [12.663, 10.315, 2.518], [7.975, 0.496, 12.77], [2.519, 13.406, 3.51], [11.977, 9.076, 10.121], [10.963, 5.041, 3.472], [5.896, 1.152, 9.768], [11.885, 3.779, 5.781], [10.279, 13.648, 6.751]]}}, "structure_relaxed_by_dft": {"cubic_cell_side_angstrom": 13.768, "positions_angstrom": {"As": [[4.226, 7.539, 5.584], [7.558, 2.97, 0.215], [12.597, 3.259, 11.568], [5.169, 6.651, 11.369], [4.095, 0.884, 6.819], [2.077, 8.251, 2.377], [3.788, 9.921, 13.702], [10.257, 7.135, 7.13], [3.03, 7.599, 7.841]], "Sb": [[9.734, 12.637, 2.004], [4.99, 2.932, 2.715], [8.889, 7.326, 2.674], [10.555, 11.835, 11.901], [7.043, 13.216, 4.777], [10.93, 6.303, 12.69], [7.291, 5.246, 5.307], [0.944, 0.552, 9.648], [3.666, 13.531, 12.44], [7.396, 9.533, 12.474], [2.144, 10.499, 10.346]], "Se": [[7.54, 2.311, 2.562], [8.1, 7.641, 6.012], [12.999, 5.265, 10.254], [1.519, 5.533, 10.633], [9.787, 7.69, 10.745], [9.234, 10.82, 3.906], [5.19, 3.266, 0.054], [3.818, 12.429, 10.054], [2.615, 5.078, 0.364], [7.414, 5.727, 11.154], [10.279, 4.61, 7.434], [4.151, 11.968, 5.017], [7.567, 9.601, 2.768], [7.322, 5.026, 8.904], [12.306, 1.644, 9.825], [1.571, 6.634, 12.694], [12.317, 12.619, 2.275], [3.849, 0.725, 1.901], [5.94, 1.764, 5.487], [7.305, 12.549, 7.309], [8.701, 6.364, 0.261], [1.754, 1.47, 11.923], [13.359, 9.002, 0.118], [2.54, 9.955, 7.756], [2.166, 11.845, 13.708], [2.297, 1.645, 5.38], [6.632, 8.76, 8.308], [5.516, 8.994, 10.53], [1.407, 4.138, 2.187], [2.568, 6.676, 4.08], [5.737, 10.714, 7.37], [5.375, 7.346, 13.558], [5.764, 11.293, 13.583], [11.612, 7.38, 5.269], [9.477, 0.699, 4.642], [9.826, 10.519, 0.281], [9.995, 0.507, 12.885], [0.019, 11.964, 10.364], [0.44, 12.175, 6.507], [4.111, 9.505, 2.281], [0.889, 10.039, 3.565], [12.812, 7.163, 1.62], [12.886, 0.434, 6.534], [3.787, 2.696, 8.383], [8.274, 11.438, 10.757], [10.283, 3.938, 11.733], [6.579, 6.152, 3.002], [4.852, 5.306, 6.202]], "Te": [[0.539, 7.172, 7.141], [7.842, 2.548, 8.951], [0.827, 4.423, 6.812], [11.336, 2.662, 1.858], [0.298, 1.923, 1.736], [10.747, 10.454, 8.196], [12.637, 10.168, 6.139], [12.399, 9.93, 2.285], [7.448, 0.614, 12.825], [2.493, 13.324, 3.81], [11.895, 9.14, 10.34], [11.365, 4.988, 3.326], [5.497, 1.839, 10.148], [12.044, 3.72, 5.886], [10.468, 13.524, 6.825]]}}, "notes_on_the_results": {"why_null": "Values of r2scan_gap_ev and hse06_gap_ev that aren't known to be sound are left out."}, "run_times": ["the first learned potential's quench at 0.5 K/ps in LAMMPS, 4 melts to a run, 4 runs (400 atoms): 5,369 to 5,962 s each on 4 vCPUs (AMD EPYC).", "the second learned potential's quench at 0.5 K/ps in LAMMPS, 16 melts to a run: 4,657 s on 16 vCPUs (Intel Xeon).", "the second learned potential's quench of small cells in LAMMPS, 6 cells to a run: 161 s on 8 vCPUs (AMD EPYC).", "r²SCAN-D3 relaxation of the atoms in the DFT code, 6 cells to a run: 728 s on 16 vCPUs (AMD EPYC).", "HSE06 single point, 6 cells to a run: 197 s on 16 vCPUs (AMD EPYC).", "r²SCAN-D3 single point, 6 cells to a run: 77 s on 16 vCPUs (AMD EPYC)."]}